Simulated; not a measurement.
{"series": "On bare bixbyite Y₂O₃(111), one Y atom takes 3 Cl and then one N₂H₄ after another", "what_changes": "their number", "about": "These values are gathered from the members' own records, and the series may have further members that aren't given here. A pair of members is compared in the methods that have both. The methods disagree on it if two put it in opposite orders, each by more than any stated margin, and it's otherwise too close to tell if one is within that margin. Signs are counted likewise. A percentage is null where the mean size is within the margin. Agreement between methods doesn't show that they're right.", "quantities": [{"quantity": "the energy to take up the last ligand, in eV", "methods_and_checks": ["A model of a step in thermal atomic layer etching. Materials and reagents are varied systematically, so this pair needn't be a known or workable etch. Each value is the energy of its equation's right side less the left, so a large positive one is a very unfavourable step. What isn't in square brackets is a gas. Each gas is the one written molecule, though some would condense or form dimers, as those of Al and Ga do strongly. Plane-wave PAW DFT, with no zero-point terms. Learned potentials proposed the structures, r²SCAN+rVV10 converged them, and any other method is a single point on those. RPBE has no dispersion term, so can put a state that dispersion binds, as it does a large adsorbed molecule, far too high. This sort of step hasn't been checked against measurements on surfaces. With two or more ligands on the atom, one search alone can miss a far lower form. "], "members": [{"member": "1", "note": "[Y with 3 Cl, 3 H] + N₂H₄ → [Y with 3 Cl and 1 N₂H₄, 3 H]. With 3 Cl, 3 of the surface's own O have changed site. That state's energy includes this, on which the methods can differ much. With 3 Cl and 1 N₂H₄, 2 of the surface's own O have changed site. That state's energy includes this, on which the methods can differ much. By a learned potential, the surface with 3 Cl and 1 N₂H₄ on its Y atom and 3 H on its O atoms is metastable by about 1.0 eV.", "r²SCAN+rVV10": -0.63, "HSE06-D3(BJ)": -0.59, "rev-vdW-DF2": -0.53, "RPBE": 0.11, "ωB97M-V": -0.66}, {"member": "2", "note": "[Y with 3 Cl and 1 N₂H₄, 3 H] + N₂H₄ → [Y with 3 Cl and 2 N₂H₄, 3 H]. With 3 Cl and 1 N₂H₄, 2 of the surface's own O have changed site. That state's energy includes this, on which the methods can differ much. With 3 Cl and 2 N₂H₄, 1 Cl lies under the surface, and no way there was calculated. So that state's energy isn't that of binding on top. With 3 Cl and 2 N₂H₄, 2 of the surface's own O have changed site. That state's energy includes this, on which the methods can differ much. By a learned potential, the surface with 3 Cl and 2 N₂H₄ on its Y atom and 3 H on its O atoms is metastable by about 1.2 eV.", "r²SCAN+rVV10": -0.85, "HSE06-D3(BJ)": -0.77, "rev-vdW-DF2": -0.83, "RPBE": -0.53, "ωB97M-V": -0.93}], "agreement": {"margin": 0.03, "all methods but RPBE": {"on_each_member's_sign": {"agree": 2, "disagree": 0}, "on_each_pair's_order": {"agree": 1, "disagree": 0}}, "all methods": {"on_each_member's_sign": {"agree": 1, "disagree": 1}, "on_each_pair's_order": {"agree": 1, "disagree": 0}}, "HSE06-D3(BJ) against r²SCAN+rVV10": {"on_each_member's_sign": {"agree": 2, "disagree": 0}, "on_each_pair's_order": {"agree": 1, "disagree": 0}, "mean_difference": 0.06, "mean_absolute_difference_as_percent_of_the_mean_size": 8.1, "mean_absolute_difference_in_changes_between_members_as_percent_of_their_mean_size": 18.2}, "rev-vdW-DF2 against r²SCAN+rVV10": {"on_each_member's_sign": {"agree": 2, "disagree": 0}, "on_each_pair's_order": {"agree": 1, "disagree": 0}, "mean_difference": 0.06, "mean_absolute_difference_as_percent_of_the_mean_size": 8.1, "mean_absolute_difference_in_changes_between_members_as_percent_of_their_mean_size": 36.4}, "ωB97M-V against r²SCAN+rVV10": {"on_each_member's_sign": {"agree": 2, "disagree": 0}, "on_each_pair's_order": {"agree": 1, "disagree": 0}, "mean_difference": -0.055, "mean_absolute_difference_as_percent_of_the_mean_size": 7.4, "mean_absolute_difference_in_changes_between_members_as_percent_of_their_mean_size": 22.7}, "RPBE against r²SCAN+rVV10": {"on_each_member's_sign": {"agree": 1, "disagree": 1}, "on_each_pair's_order": {"agree": 1, "disagree": 0}, "mean_difference": 0.53, "mean_absolute_difference_as_percent_of_the_mean_size": 71.6, "mean_absolute_difference_in_changes_between_members_as_percent_of_their_mean_size": 190.9}}}, {"quantity": "the energy for the atom to leave with its ligands, in eV", "methods_and_checks": ["A model of a step in thermal atomic layer etching. Materials and reagents are varied systematically, so this pair needn't be a known or workable etch. Each value is the energy of its equation's right side less the left, so a large positive one is a very unfavourable step. What isn't in square brackets is a gas. Each gas is the one written molecule, though some would condense or form dimers, as those of Al and Ga do strongly. Plane-wave PAW DFT, with no zero-point terms. Learned potentials proposed the structures, r²SCAN+rVV10 converged them, and any other method is a single point on those. RPBE has no dispersion term, so can put a state that dispersion binds, as it does a large adsorbed molecule, far too high. This sort of step hasn't been checked against measurements on surfaces. With two or more ligands on the atom, one search alone can miss a far lower form. "], "members": [{"member": "1", "note": "[Y with 3 Cl and 1 N₂H₄, 3 H] → [vacancy, 3 H] + YCl₃(N₂H₄). With 3 Cl and 1 N₂H₄, 2 of the surface's own O have changed site. That state's energy includes this, on which the methods can differ much. By a learned potential, the surface with 3 Cl and 1 N₂H₄ on its Y atom and 3 H on its O atoms is metastable by about 1.0 eV.", "r²SCAN+rVV10": 6.9, "HSE06-D3(BJ)": 7.02, "rev-vdW-DF2": 6.13, "RPBE": 3.61, "ωB97M-V": 7.22}, {"member": "2", "note": "[Y with 3 Cl and 2 N₂H₄, 3 H] → [vacancy, 3 H] + YCl₃(N₂H₄)₂. With 3 Cl and 2 N₂H₄, 1 Cl lies under the surface, and no way there was calculated. So that state's energy isn't that of binding on top. With 3 Cl and 2 N₂H₄, 2 of the surface's own O have changed site. That state's energy includes this, on which the methods can differ much. By a learned potential, the surface with 3 Cl and 2 N₂H₄ on its Y atom and 3 H on its O atoms is metastable by about 1.2 eV.", "r²SCAN+rVV10": 6.31, "HSE06-D3(BJ)": 6.46, "rev-vdW-DF2": 5.66, "RPBE": 3.35, "ωB97M-V": 6.73}], "agreement": {"margin": 0.03, "all methods but RPBE": {"on_each_member's_sign": {"agree": 2, "disagree": 0}, "on_each_pair's_order": {"agree": 1, "disagree": 0}}, "all methods": {"on_each_member's_sign": {"agree": 2, "disagree": 0}, "on_each_pair's_order": {"agree": 1, "disagree": 0}}, "HSE06-D3(BJ) against r²SCAN+rVV10": {"on_each_member's_sign": {"agree": 2, "disagree": 0}, "on_each_pair's_order": {"agree": 1, "disagree": 0}, "mean_difference": 0.135, "mean_absolute_difference_as_percent_of_the_mean_size": 2.0, "mean_absolute_difference_in_changes_between_members_as_percent_of_their_mean_size": 5.1}, "rev-vdW-DF2 against r²SCAN+rVV10": {"on_each_member's_sign": {"agree": 2, "disagree": 0}, "on_each_pair's_order": {"agree": 1, "disagree": 0}, "mean_difference": -0.71, "mean_absolute_difference_as_percent_of_the_mean_size": 10.7, "mean_absolute_difference_in_changes_between_members_as_percent_of_their_mean_size": 20.3}, "ωB97M-V against r²SCAN+rVV10": {"on_each_member's_sign": {"agree": 2, "disagree": 0}, "on_each_pair's_order": {"agree": 1, "disagree": 0}, "mean_difference": 0.37, "mean_absolute_difference_as_percent_of_the_mean_size": 5.6, "mean_absolute_difference_in_changes_between_members_as_percent_of_their_mean_size": 16.9}, "RPBE against r²SCAN+rVV10": {"on_each_member's_sign": {"agree": 2, "disagree": 0}, "on_each_pair's_order": {"agree": 1, "disagree": 0}, "mean_difference": -3.12, "mean_absolute_difference_as_percent_of_the_mean_size": 47.3, "mean_absolute_difference_in_changes_between_members_as_percent_of_their_mean_size": 55.9}}}, {"quantity": "the energy of the whole removal from this site, in eV", "methods_and_checks": ["A model of a step in thermal atomic layer etching. Materials and reagents are varied systematically, so this pair needn't be a known or workable etch. Each value is the energy of its equation's right side less the left, so a large positive one is a very unfavourable step. What isn't in square brackets is a gas. Each gas is the one written molecule, though some would condense or form dimers, as those of Al and Ga do strongly. Plane-wave PAW DFT, with no zero-point terms. Learned potentials proposed the structures, r²SCAN+rVV10 converged them, and any other method is a single point on those. RPBE has no dispersion term, so can put a state that dispersion binds, as it does a large adsorbed molecule, far too high. This sort of step hasn't been checked against measurements on surfaces. With two or more ligands on the atom, one search alone can miss a far lower form. "], "members": [{"member": "1", "note": "[surface] + 3 HCl + N₂H₄ → [vacancy, 3 H] + YCl₃(N₂H₄).", "r²SCAN+rVV10": -1.76, "HSE06-D3(BJ)": -1.7, "rev-vdW-DF2": -1.56, "RPBE": -1.86, "ωB97M-V": -1.6}, {"member": "2", "note": "[surface] + 3 HCl + 2 N₂H₄ → [vacancy, 3 H] + YCl₃(N₂H₄)₂.", "r²SCAN+rVV10": -3.2, "HSE06-D3(BJ)": -3.02, "rev-vdW-DF2": -2.85, "RPBE": -2.65, "ωB97M-V": -3.02}], "agreement": {"margin": 0.03, "all methods but RPBE": {"on_each_member's_sign": {"agree": 2, "disagree": 0}, "on_each_pair's_order": {"agree": 1, "disagree": 0}}, "all methods": {"on_each_member's_sign": {"agree": 2, "disagree": 0}, "on_each_pair's_order": {"agree": 1, "disagree": 0}}, "HSE06-D3(BJ) against r²SCAN+rVV10": {"on_each_member's_sign": {"agree": 2, "disagree": 0}, "on_each_pair's_order": {"agree": 1, "disagree": 0}, "mean_difference": 0.12, "mean_absolute_difference_as_percent_of_the_mean_size": 4.8, "mean_absolute_difference_in_changes_between_members_as_percent_of_their_mean_size": 8.3}, "rev-vdW-DF2 against r²SCAN+rVV10": {"on_each_member's_sign": {"agree": 2, "disagree": 0}, "on_each_pair's_order": {"agree": 1, "disagree": 0}, "mean_difference": 0.275, "mean_absolute_difference_as_percent_of_the_mean_size": 11.1, "mean_absolute_difference_in_changes_between_members_as_percent_of_their_mean_size": 10.4}, "ωB97M-V against r²SCAN+rVV10": {"on_each_member's_sign": {"agree": 2, "disagree": 0}, "on_each_pair's_order": {"agree": 1, "disagree": 0}, "mean_difference": 0.17, "mean_absolute_difference_as_percent_of_the_mean_size": 6.9, "mean_absolute_difference_in_changes_between_members_as_percent_of_their_mean_size": 1.4}, "RPBE against r²SCAN+rVV10": {"on_each_member's_sign": {"agree": 2, "disagree": 0}, "on_each_pair's_order": {"agree": 1, "disagree": 0}, "mean_difference": 0.225, "mean_absolute_difference_as_percent_of_the_mean_size": 13.1, "mean_absolute_difference_in_changes_between_members_as_percent_of_their_mean_size": 45.1}}}, {"quantity": "the energy of the whole removal from the bulk crystal, in eV", "methods_and_checks": ["A model of a step in thermal atomic layer etching. Materials and reagents are varied systematically, so this pair needn't be a known or workable etch. Each value is the energy of its equation's right side less the left, so a large positive one is a very unfavourable step. What isn't in square brackets is a gas. Each gas is the one written molecule, though some would condense or form dimers, as those of Al and Ga do strongly. Plane-wave PAW DFT, with no zero-point terms. Learned potentials proposed the structures, r²SCAN+rVV10 converged them, and any other method is a single point on those. RPBE has no dispersion term, so can put a state that dispersion binds, as it does a large adsorbed molecule, far too high. This sort of step hasn't been checked against measurements on surfaces. With two or more ligands on the atom, one search alone can miss a far lower form. "], "members": [{"member": "1", "note": "[Y's share of the crystal] + 3 HCl + N₂H₄ → YCl₃(N₂H₄) + 1.5 H₂O.", "r²SCAN+rVV10": -0.35, "HSE06-D3(BJ)": -0.3, "rev-vdW-DF2": -0.31, "RPBE": -0.98, "ωB97M-V": -0.22}, {"member": "2", "note": "[Y's share of the crystal] + 3 HCl + 2 N₂H₄ → YCl₃(N₂H₄)₂ + 1.5 H₂O.", "r²SCAN+rVV10": -1.79, "HSE06-D3(BJ)": -1.62, "rev-vdW-DF2": -1.61, "RPBE": -1.77, "ωB97M-V": -1.64}], "agreement": {"margin": 0.03, "all methods but RPBE": {"on_each_member's_sign": {"agree": 2, "disagree": 0}, "on_each_pair's_order": {"agree": 1, "disagree": 0}}, "all methods": {"on_each_member's_sign": {"agree": 2, "disagree": 0}, "on_each_pair's_order": {"agree": 1, "disagree": 0}}, "HSE06-D3(BJ) against r²SCAN+rVV10": {"on_each_member's_sign": {"agree": 2, "disagree": 0}, "on_each_pair's_order": {"agree": 1, "disagree": 0}, "mean_difference": 0.11, "mean_absolute_difference_as_percent_of_the_mean_size": 10.3, "mean_absolute_difference_in_changes_between_members_as_percent_of_their_mean_size": 8.3}, "rev-vdW-DF2 against r²SCAN+rVV10": {"on_each_member's_sign": {"agree": 2, "disagree": 0}, "on_each_pair's_order": {"agree": 1, "disagree": 0}, "mean_difference": 0.11, "mean_absolute_difference_as_percent_of_the_mean_size": 10.3, "mean_absolute_difference_in_changes_between_members_as_percent_of_their_mean_size": 9.7}, "ωB97M-V against r²SCAN+rVV10": {"on_each_member's_sign": {"agree": 2, "disagree": 0}, "on_each_pair's_order": {"agree": 1, "disagree": 0}, "mean_difference": 0.14, "mean_absolute_difference_as_percent_of_the_mean_size": 13.1, "mean_absolute_difference_in_changes_between_members_as_percent_of_their_mean_size": 1.4}, "RPBE against r²SCAN+rVV10": {"on_each_member's_sign": {"agree": 2, "disagree": 0}, "on_each_pair's_order": {"agree": 1, "disagree": 0}, "mean_difference": -0.305, "mean_absolute_difference_as_percent_of_the_mean_size": 30.4, "mean_absolute_difference_in_changes_between_members_as_percent_of_their_mean_size": 45.1}}}]}